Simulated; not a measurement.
{"formula": "CaLa3Ni14", "space_group": "R3m", "property": "magnetic ground state among collinear orders", "method": {"name": "r²SCAN", "program": "dft", "known_error": "On metals of V to Ni other than oxides and halides in our tests, it told rightly whether a magnet has a net moment or is an antiferromagnet in 82 of 96, made strong magnets' net moments 14% too large on average, and gave moments to 13 of 22 that have no magnetic order. Its competing phases and elements may have used any of our builds. Put on one zero, their energies agreed within 0.13 meV per atom in nine of ten, but about one magnetic run in fifty ended in another state."}, "notes": ["The moments are spins alone, and a site's is that within a sphere whose radius is about 0.4 of its atom's shortest bond.", "A label such as La1 counts that element's sites, in the structure's order.", "Moments that are too large can reverse the polarisation's sign, as they do in iron.", "In our tests r²SCAN made most magnetic metals' net moments too large, a few by over half. A weak moment can be several times too large, and even a large one may not be real."], "caution": "Some of these results are doubtful; see the notes after them.", "values": {"magnetic_order": "ferromagnetic", "kind_of_order_is_decided_in_this_method": false, "net_moment_μB_per_formula_unit": 3.34, "magnetisation_T": 0.15, "site_moments_μB": {"Ca": -0.04, "La1": -0.07, "La2": -0.07, "La3": -0.06, "Ni1": 0.32, "Ni2": 0.31, "Ni3": 0.18, "Ni4": 0.35, "Ni5": 0.31, "Ni6": 0.23, "Ni7": 0.47, "Ni8": 0.31}, "spin_polarisation_at_fermi_level_percent": -43, "list_of_orders": [{"order": "parallel spins", "energy_meV_per_magnetic_atom": 0}, {"order": "spins opposed in all of the Ni6–Ni8 pairs at 4.44 Å (0.2 to 0.5 μB on only 93% of the Ni)", "energy_meV_per_magnetic_atom": 2.4}, {"order": "no moments", "energy_meV_per_magnetic_atom": 22}]}, "structure": {"cell": {"a": 4.987, "c": 36.322}, "sites": [["Ca", "3a", 0, 0, -0.0002], ["La", "3a", 0, 0, 0.0946], ["La", "3a", 0, 0, 0.1984], ["La", "3a", 0, 0, 0.2955], ["Ni", "3a", 0, 0, 0.4257], ["Ni", "3a", 0, 0, 0.5351], ["Ni", "3a", 0, 0, 0.6481], ["Ni", "3a", 0, 0, 0.7599], ["Ni", "3a", 0, 0, 0.8689], ["Ni", "9b", 0.1663, 0.8337, 0.5896], ["Ni", "9b", 0.1666, 0.8334, 0.4806], ["Ni", "9b", 0.1675, 0.8325, 0.372]], "relaxed_in": "r²SCAN", "starting_structure": "a guess, made by putting other elements into another crystal's structure, and relaxing or resizing it with learned potentials"}, "ground_state": {"method": "r²SCAN", "program": "dft", "energy_above_hull_meV_per_atom": 1}, "notes_on_the_results": {"notes": ["By their coarse meshes of k-points, the list's energies can be several meV off.", "The polarisation is averaged over about 0.1 eV, and is negative since it favours the minority spin.", "The magnetic order is undecided, since the lowest states are too close to rank with confidence. One of them has opposed spins and no net moment, and the values are for another. DFT often gives a metal weak moments that the real one lacks, so this one's may not be real.", "This is the lowest state found from 14 collinear starts. The list's distances and energies, per magnetic atom, are from rougher runs with fewer k-points, on the structure relaxed from parallel spins. With the full k-points, and relaxed only where that promised a gain, the best other state lies 2.2 meV per magnetic atom higher. The atoms that count as magnetic here are 5/7 of the Ni."]}}